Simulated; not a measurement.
{"material": "C2/m CuAl(11-2) on R-3m KSmS₂(10-14)", "family": "metals on semiconductors and insulators", "design": {"substrate": "KSmS2", "film": "CuAl", "fit": 1}, "method": "One abrupt interface between two stoichiometric slabs in vacuum, at 0 K, with the film strained to the substrate. Each crystal was relaxed beforehand in r²SCAN+rVV10 in VASP. The learned potential PET-MAD ranked its faces and endings, and with D3 chose the arrangement, and but for a ferromagnet set the film's thinning and inner displacements and each slab's far face, which DFT holds as they are. r²SCAN+rVV10 in our DFT code (PAW, 480 eV, dipole correction) relaxed up to 6 Å on each side of the interface, and the same atoms of each slab alone, for up to three pairs of endings. The values are those of the pair with the highest work of separation less what its two cuts cost in the potential. Band edges are those of the unstrained bulk crystals in HSE06, plus any spin–orbit shift from r²SCAN in VASP, lined up by the atoms' potentials in each slab's middle, and followed to the interface along any field there.", "check_against_measurements": {"summary": "The barriers were compared with published measurements on 249 pairs, whatever face was measured and with a pair's two barriers related by its measured gap, and were 0.45 eV off for electrons and 0.53 for holes (root mean square), with the largest misses on wide gaps. Their differences between two substrates under one metal beat predicting none, though for electrons only narrowly without the gaps of over 5 eV, but those between two metals on one substrate didn't: they were 0.44 eV off against 0.38, though 70% of those measured at 0.2 eV or more had the right sign. The works were compared with those of 62 pairs, mostly from liquid drops on ceramics or glass and then raised by 28% (the median by which the solid metals' calculated surface energies exceed their liquids' measured surface tensions), and were 0.76 J/m² too high on average, most of all on nitrides, SiC and diamond, and their differences were worse than predicting none (1.04 against 0.54 J/m²). The dipole is unchecked. Where two metals' barriers were calculated to differ by 0.65 eV or more, the measured difference was typically a third of that, so a ranking of metals is the calculation's, and may not hold in real contacts. The 25 electron barriers that were calculated at 0.6 eV or less, with 1.5 eV or more for holes, were 0.5 eV too low on average. About a fifth of the library was added after this comparison: most of its magnets, ordered alloys and semimetals, every crystal of over 24 atoms, and those with Pr, Nd or a noble gas. Eleven electron barriers with those metals, seven of them Cr's, were then 0.77 eV off, or 0.43 without Cr on BN, which was 2.2 eV too low. Three more were stopped unfinished.", "properties": {"electron barrier": {"bar": "missed, with an error in a change of substrate of 0.63 eV, against a bar of 0.40 and 1.31 for predicting no change", "least_change_taken_as_resolved": "0.65 eV"}, "hole barrier": {"bar": "missed, with an error in a change of substrate of 0.80 eV, against a bar of 0.40 and 1.71 for predicting no change", "least_change_taken_as_resolved": "0.8 eV"}}, "failed": {"a barrier's change between two metals on one substrate": "an error of 0.44 eV, against a bar of 0.40 and 0.38 for predicting no change", "work of separation": "an error in a change of 1.04 J/m², against a bar of 0.45 and 0.54 for predicting no change"}}, "known_limit": "Against measurements of liquid metals on crystals with a gap, this method's works of separation did worse than predicting no change. They are those of ideal, clean faces, and can be many times the measured ones, above all on diamond, SiC and nitrides. Where our DFT code holds a lanthanide's 4f shell in the core, it uses pslibrary's PAW files with an added f projector. That projector was set by agreement with VASP, so a repeat in VASP isn't wholly independent. Where a line on other endings gives only their values, their warnings weren't printed. Such an ending may have a field, charge in its bands, next to no gap or rearranged atoms, as about half of those in a test of junctions did.", "warnings": ["The 4f electrons of Sm are held in the core, as for a trivalent atom.", "Nothing tests whether the two crystals would react, or whether this interface could be grown. Other faces, endings or oxygen contents can give very different values."], "caution": "Some of these results are doubtful; see the notes after them.", "substrate": {"formula": "KSmS2", "space_group": "R-3m", "lattice_lengths_A": [4.114, 4.114, 21.859], "face": "(10-14)", "cells_in_the_ending": 1, "outer_planes_before_relaxing": "KSmS, S at 0.3 Å, KSmS at 3.1 Å", "hse06_gap_eV": 3.09, "spin_orbit_coupling_included": true, "bare_ionisation_energy_eV": 5.37, "bare_electron_affinity_eV": 2.28}, "film": {"formula": "CuAl", "space_group": "C2/m", "lattice_lengths_A": [11.932, 4.062, 6.834], "face": "(11-2)", "cells_in_the_ending": 1, "outer_planes_before_relaxing": "Cu, CuAl at 0.6 Å, CuAl₂ at 1.1 Å, CuAl at 1.5 Å", "bare_work_function_eV": 4.38}, "fit": "2 cells of CuAl(11-2) on 3 of KSmS₂(10-14), with [132] along [20-2-1], in 107.4 Å² and 184 atoms; the film is strained by +1.9% and −2.1% in the plane and +0.2% along its normal", "values": {"electron_barrier_eV": 0.83, "hole_barrier_eV": 2.26, "work_of_separation_J_per_m2": 0.95, "shortest_distance_across_A": 2.3, "interface_dipole_eV": 1.26}, "standard_errors": {}, "definitions": {"electron_barrier_eV": "The substrate's conduction edge less the Fermi level.", "hole_barrier_eV": "The Fermi level less the substrate's valence edge.", "work_of_separation_J_per_m2": "The energy to part the interface into two relaxed slabs, with the film still strained.", "shortest_distance_across_A": "The shortest distance between an atom of the substrate and one of the film.", "interface_dipole_eV": "How far joining raises the film's levels against the substrate's, from where a common vacuum level puts them."}, "search": ["the learned potential PET-MAD, with D3's dispersion, relaxed 48 placings of 3 pairs of endings, and has a work of separation of 1.01 J/m² for this one", "KSmS₂ ends, before relaxing and in one cell of its face, in KSmS, S at 0.3 Å, KSmS at 3.1 Å", "CuAl ends, before relaxing and in one cell of its face, in Cu, CuAl at 0.6 Å, CuAl₂ at 1.1 Å, CuAl at 1.5 Å", "the potential has no spin, and was given Y in place of Sm"], "other_endings": ["in the same DFT with CuAl ending in CuAl, CuAl₂ at 0.6 Å, CuAl at 0.9 Å, CuAl at 1.4 Å, which ranks 0.14 J/m² behind: electron barrier 0.71 eV, hole barrier 2.39 eV, dipole +1.40 eV and work of separation 0.82 J/m²", "in the same DFT with CuAl ending in Cu, Cu at 0.6 Å, CuAl at 1.1 Å, CuAl₂ at 1.7 Å, which ranks 0.14 J/m² behind: electron barrier 0.75 eV, hole barrier 2.34 eV, dipole +1.20 eV and work of separation 0.97 J/m²"], "bonding": "shortest distance across 2.30 Å (Cu–S, the film's atom first); contacts within 1.17 times their covalent radii and 0.7 Å of both atoms' shortest: Cu–S 1.9 per nm² at 2.30–2.70 Å, Al–S 3.7 per nm² at 2.34–2.45 Å, Cu–Sm 5.6 per nm² at 2.79–3.62 Å, Cu–K 2.8 per nm² at 3.18–3.92 Å, Al–Sm 1.9 per nm² at 3.45–3.53 Å, Al–K 2.8 per nm² at 3.57–3.73 Å", "structure": {"cell_A": [[0.0, 8.698, 0.0], [-12.343, 0.0, 0.0], [0.0, 0.0, 44.8]], "symbols": "S K Sm S S K Sm S S K Sm S S K Sm S S K Sm S S K Sm S S K Sm S S K Sm S S K Sm S S K Sm S S K Sm S S K Sm S S K Sm S S K Sm S S K Sm S S K Sm S S K Sm S S K Sm S S K Sm S S K Sm S S K Sm S Cu Al Al Cu Al Cu Al Al Cu Cu Cu Al Al Cu Al Cu Al Al Cu Cu Cu Al Al Cu Al Cu Al Al Cu Cu Cu Al Al Cu Al Cu Al Al Cu Cu Cu Al Al Cu Al Cu Al Al Cu Cu Cu Al Al Cu Al Cu Al Al Cu Cu Cu Al Al Cu Al Cu Al Al Cu Cu Cu Al Al Cu Al Cu Al Al Cu Cu Cu Al Al Cu Al Cu Al Al Cu Cu Cu Al Al Cu Al Cu Al Al Cu Cu", "substrate_atoms": 84, "positions_from_the_learned_potential_A": [[-6.17, 8.33, 6.67], [-8.22, 5.79, 6.69], [-8.23, 1.36, 7.04], [-6.17, 3.27, 7.02], [-4.11, 1.49, 9.67], [-6.17, 7.68, 9.75], [-6.17, 3.39, 9.76], [-8.23, 5.24, 9.94], [-6.17, 3.34, 12.52], [-8.23, 0.91, 12.69], [-8.23, 5.26, 12.69], [-6.17, 7.18, 12.85], [-4.11, 5.29, 15.5], [-6.17, 2.86, 15.67], [-6.17, 7.21, 15.67], [-8.23, 0.43, 15.84], [-6.17, 7.24, 18.49], [-8.23, 4.81, 18.66], [-8.23, 0.46, 18.66], [-6.17, 2.38, 18.82], [-4.13, 0.49, 21.37], [-6.16, 6.7, 21.57], [-6.18, 2.38, 21.54], [-8.27, 4.24, 21.86], [-6.18, 2.42, 24.26], [-8.07, 8.52, 24.51], [-4.06, 4.21, 24.42], [-6.03, 6.2, 24.67], [-2.06, 8.33, 6.67], [-4.11, 5.79, 6.69], [-4.11, 1.36, 7.04], [-2.06, 3.27, 7.02], [-0.0, 1.49, 9.67], [-2.06, 7.68, 9.75], [-2.06, 3.39, 9.76], [-4.12, 5.24, 9.94], [-2.06, 3.34, 12.52], [-4.11, 0.91, 12.69], [-4.11, 5.26, 12.69], [-2.06, 7.18, 12.85], [-0.0, 5.29, 15.5], [-2.06, 2.86, 15.67], [-2.06, 7.21, 15.67], [-4.11, 0.43, 15.84], [-2.06, 7.24, 18.49], [-4.11, 4.81, 18.66], [-4.11, 0.46, 18.66], [-2.06, 2.38, 18.82], [-12.34, 0.46, 21.4], [-2.03, 6.68, 21.52], [-2.04, 2.36, 21.54], [-4.11, 4.23, 21.7], [-2.1, 2.29, 24.24], [-4.08, 8.66, 24.35], [-0.1, 4.01, 24.66], [-1.95, 6.01, 24.48], [-10.28, 8.33, 6.67], [-12.34, 5.79, 6.69], [-12.34, 1.36, 7.04], [-10.29, 3.27, 7.02], [-8.23, 1.49, 9.67], [-10.29, 7.68, 9.75], [-10.29, 3.39, 9.76], [-0.0, 5.24, 9.94], [-10.29, 3.34, 12.52], [-12.34, 0.91, 12.69], [-12.34, 5.26, 12.69], [-10.29, 7.18, 12.85], [-8.23, 5.29, 15.5], [-10.29, 2.86, 15.67], [-10.29, 7.21, 15.67], [-12.34, 0.43, 15.84], [-10.29, 7.24, 18.49], [-12.34, 4.81, 18.66], [-12.34, 0.46, 18.66], [-10.29, 2.38, 18.82], [-8.22, 0.48, 21.4], [-10.32, 6.68, 21.66], [-10.28, 2.32, 21.56], [-12.3, 4.16, 21.88], [-10.23, 2.19, 24.36], [-0.13, 8.57, 24.59], [-8.2, 4.21, 24.61], [-10.47, 5.89, 24.86], [-1.91, 4.26, 38.13], [-1.28, 1.92, 37.8], [-1.72, 6.63, 37.74], [-3.19, 0.28, 37.7], [-3.78, 2.86, 37.81], [-3.96, 5.39, 37.43], [-5.24, 7.53, 37.36], [-6.04, 4.14, 36.95], [-5.28, 1.33, 36.85], [-1.09, 8.59, 36.4], [-3.13, 7.27, 35.76], [-2.39, 4.64, 35.66], [-3.1, 1.1, 35.38], [-4.45, 3.24, 35.25], [-4.86, 5.81, 35.09], [-5.28, 8.34, 34.89], [-0.43, 1.82, 34.83], [-1.18, 6.91, 34.43], [-0.39, 4.34, 34.33], [-2.4, 2.9, 33.8], [-4.41, 1.51, 33.28], [-3.65, 7.63, 33.24], [-4.38, 4.03, 32.85], [-5.74, 6.18, 32.72], [-6.14, 0.05, 32.57], [-0.37, 2.62, 32.41], [-1.72, 4.77, 32.28], [-2.46, 1.17, 31.9], [-1.69, 7.3, 31.86], [-3.69, 5.9, 31.33], [-5.72, 4.46, 30.82], [-4.96, 1.86, 30.72], [-5.65, 7.01, 30.34], [-0.83, 0.42, 30.2], [-1.18, 2.98, 30.01], [-1.66, 5.56, 29.91], [-2.99, 7.72, 29.76], [-3.67, 4.05, 29.58], [-2.99, 1.52, 29.46], [-5.0, 0.16, 28.69], [-0.84, 7.42, 28.14], [-6.15, 4.79, 28.33], [-1.18, 1.15, 27.73], [-1.95, 3.56, 27.73], [-2.34, 6.01, 26.8], [-3.04, 8.33, 27.37], [-3.97, 1.99, 27.28], [-5.04, 6.73, 26.88], [-4.13, 4.42, 27.21], [-11.76, 2.76, 28.12], [-8.08, 4.26, 38.13], [-7.45, 1.92, 37.8], [-7.89, 6.63, 37.74], [-9.36, 0.28, 37.7], [-9.95, 2.86, 37.81], [-10.13, 5.39, 37.43], [-11.41, 7.53, 37.36], [-12.22, 4.14, 36.95], [-11.45, 1.33, 36.85], [-7.26, 8.59, 36.4], [-9.31, 7.27, 35.76], [-8.56, 4.64, 35.66], [-9.27, 1.1, 35.38], [-10.62, 3.24, 35.25], [-11.03, 5.81, 35.09], [-11.45, 8.34, 34.89], [-6.6, 1.82, 34.83], [-7.35, 6.91, 34.43], [-6.56, 4.34, 34.33], [-8.58, 2.9, 33.8], [-10.58, 1.51, 33.28], [-9.82, 7.63, 33.24], [-10.56, 4.03, 32.85], [-11.91, 6.18, 32.72], [-12.31, 0.05, 32.57], [-6.54, 2.62, 32.41], [-7.89, 4.77, 32.28], [-8.63, 1.17, 31.9], [-7.86, 7.3, 31.86], [-9.88, 5.91, 31.3], [-11.86, 4.48, 30.77], [-11.09, 1.86, 30.71], [-11.86, 7.02, 30.26], [-7.01, 0.46, 30.21], [-7.43, 3.0, 30.04], [-7.81, 5.57, 29.95], [-9.22, 7.78, 29.81], [-9.87, 4.15, 29.42], [-9.19, 1.6, 29.29], [-11.25, 0.32, 28.51], [-6.93, 7.45, 28.3], [-0.05, 5.07, 28.17], [-7.09, 1.22, 27.77], [-8.18, 3.48, 27.61], [-8.55, 5.95, 27.61], [-9.04, 8.44, 27.48], [-9.95, 1.91, 26.74], [-10.92, 6.96, 27.09], [-10.34, 4.5, 26.95], [-6.03, 2.99, 26.49]], "relaxed_positions_A": [[-6.17, 8.33, 6.67], [-8.22, 5.79, 6.69], [-8.23, 1.36, 7.04], [-6.17, 3.27, 7.02], [-4.11, 1.49, 9.67], [-6.17, 7.68, 9.75], [-6.17, 3.39, 9.76], [-8.23, 5.24, 9.94], [-6.17, 3.34, 12.52], [-8.23, 0.91, 12.69], [-8.23, 5.26, 12.69], [-6.17, 7.18, 12.85], [-4.11, 5.29, 15.5], [-6.17, 2.86, 15.67], [-6.17, 7.21, 15.67], [-8.23, 0.43, 15.84], [-6.17, 7.24, 18.49], [-8.23, 4.81, 18.66], [-8.23, 0.46, 18.66], [-6.17, 2.38, 18.82], [-4.12, 0.47, 21.42], [-6.16, 6.73, 21.61], [-6.18, 2.41, 21.61], [-8.26, 4.32, 21.9], [-6.19, 2.42, 24.36], [-8.12, 8.57, 24.58], [-4.06, 4.27, 24.54], [-6.04, 6.32, 24.76], [-2.06, 8.33, 6.67], [-4.11, 5.79, 6.69], [-4.11, 1.36, 7.04], [-2.06, 3.27, 7.02], [-0.0, 1.49, 9.67], [-2.06, 7.68, 9.75], [-2.06, 3.39, 9.76], [-4.12, 5.24, 9.94], [-2.06, 3.34, 12.52], [-4.11, 0.91, 12.69], [-4.11, 5.26, 12.69], [-2.06, 7.18, 12.85], [0.0, 5.29, 15.5], [-2.06, 2.86, 15.67], [-2.06, 7.21, 15.67], [-4.11, 0.43, 15.84], [-2.06, 7.24, 18.49], [-4.11, 4.81, 18.66], [-4.11, 0.46, 18.66], [-2.06, 2.38, 18.82], [-12.33, 0.45, 21.46], [-2.03, 6.69, 21.57], [-2.03, 2.4, 21.6], [-4.12, 4.3, 21.73], [-2.11, 2.28, 24.33], [-4.06, 8.68, 24.42], [-0.1, 4.04, 24.92], [-1.94, 6.12, 24.58], [-10.28, 8.33, 6.67], [-12.34, 5.79, 6.69], [-12.34, 1.36, 7.04], [-10.29, 3.27, 7.02], [-8.23, 1.49, 9.67], [-10.29, 7.68, 9.75], [-10.29, 3.39, 9.76], [-0.0, 5.24, 9.94], [-10.29, 3.34, 12.52], [-12.34, 0.91, 12.69], [-12.34, 5.26, 12.69], [-10.29, 7.18, 12.85], [-8.23, 5.29, 15.5], [-10.29, 2.86, 15.67], [-10.29, 7.21, 15.67], [-12.34, 0.43, 15.84], [-10.29, 7.24, 18.49], [-12.34, 4.81, 18.66], [-12.34, 0.46, 18.66], [-10.29, 2.38, 18.82], [-8.22, 0.45, 21.46], [-10.32, 6.7, 21.7], [-10.29, 2.37, 21.64], [-12.31, 4.24, 21.96], [-10.23, 2.2, 24.49], [-0.12, 8.62, 24.61], [-8.16, 4.31, 24.74], [-10.47, 6.06, 24.92], [-1.92, 4.29, 38.29], [-1.3, 1.95, 37.96], [-1.73, 6.66, 37.9], [-3.21, 0.31, 37.86], [-3.79, 2.89, 37.97], [-3.97, 5.42, 37.59], [-5.25, 7.56, 37.52], [-6.06, 4.17, 37.11], [-5.29, 1.36, 37.01], [-1.1, 8.62, 36.56], [-3.15, 7.3, 35.93], [-2.4, 4.67, 35.82], [-3.12, 1.13, 35.54], [-4.47, 3.27, 35.41], [-4.88, 5.83, 35.25], [-5.29, 8.37, 35.05], [-0.44, 1.85, 34.99], [-1.19, 6.94, 34.59], [-0.4, 4.37, 34.49], [-2.42, 2.93, 33.96], [-4.42, 1.54, 33.44], [-3.66, 7.66, 33.4], [-4.4, 4.06, 33.01], [-5.75, 6.21, 32.88], [-6.15, 0.08, 32.73], [-0.38, 2.65, 32.57], [-1.74, 4.8, 32.45], [-2.47, 1.2, 32.06], [-1.7, 7.33, 32.02], [-3.7, 5.93, 31.48], [-5.71, 4.48, 30.94], [-4.96, 1.88, 30.87], [-5.65, 7.03, 30.5], [-0.83, 0.44, 30.32], [-1.2, 3.0, 30.14], [-1.67, 5.58, 30.06], [-2.98, 7.71, 29.88], [-3.68, 4.07, 29.7], [-3.0, 1.52, 29.59], [-4.99, 0.17, 28.84], [-0.84, 7.43, 28.27], [-6.16, 4.8, 28.41], [-1.18, 1.16, 27.82], [-1.96, 3.58, 27.84], [-2.34, 6.04, 26.88], [-3.06, 8.34, 27.5], [-3.97, 1.99, 27.37], [-5.05, 6.74, 26.97], [-4.12, 4.44, 27.32], [-11.77, 2.78, 28.24], [-8.09, 4.29, 38.29], [-7.47, 1.95, 37.96], [-7.91, 6.66, 37.9], [-9.38, 0.31, 37.86], [-9.96, 2.89, 37.97], [-10.14, 5.42, 37.59], [-11.42, 7.56, 37.52], [-12.23, 4.17, 37.11], [-11.46, 1.36, 37.01], [-7.27, 8.62, 36.56], [-9.32, 7.3, 35.93], [-8.57, 4.67, 35.82], [-9.29, 1.13, 35.54], [-10.64, 3.27, 35.41], [-11.05, 5.83, 35.25], [-11.46, 8.37, 35.05], [-6.61, 1.85, 34.99], [-7.37, 6.94, 34.59], [-6.57, 4.37, 34.49], [-8.59, 2.93, 33.96], [-10.6, 1.54, 33.44], [-9.83, 7.66, 33.4], [-10.57, 4.06, 33.01], [-11.92, 6.21, 32.88], [-12.32, 0.08, 32.73], [-6.55, 2.65, 32.57], [-7.91, 4.8, 32.45], [-8.64, 1.2, 32.06], [-7.87, 7.33, 32.02], [-9.9, 5.94, 31.45], [-11.86, 4.51, 30.92], [-11.11, 1.89, 30.85], [-11.87, 7.04, 30.41], [-7.01, 0.47, 30.33], [-7.43, 3.02, 30.17], [-7.81, 5.61, 30.1], [-9.22, 7.8, 29.95], [-9.88, 4.17, 29.56], [-9.2, 1.61, 29.42], [-11.24, 0.32, 28.64], [-6.91, 7.45, 28.44], [-0.06, 5.09, 28.29], [-7.07, 1.24, 27.88], [-8.17, 3.5, 27.75], [-8.55, 5.99, 27.73], [-9.04, 8.46, 27.62], [-9.96, 1.94, 26.86], [-10.93, 6.98, 27.13], [-10.31, 4.52, 27.13], [-6.02, 2.99, 26.58]], "largest_force_eV_per_A": 0.047}, "notes_on_the_results": {"warnings": ["The interface has rearranged, moving an atom of Cu in CuAl by 2.0 Å. The work includes that, and another search could end elsewhere."]}, "run_times": ["structure search with the learned potential PET-MAD and D3 (184 atoms): 461 s on 16 vCPUs (AMD EPYC).", "r²SCAN+rVV10 potentials and edges of a bulk crystal in our DFT code (4 atoms): 5 s on 16 vCPUs (AMD EPYC).", "HSE06 band edges of a bulk crystal in our DFT code (4 atoms): 26 s on 16 vCPUs (Intel Xeon).", "r²SCAN+rVV10 relaxation of a slab in our DFT code, 7 runs (84 to 184 atoms): 96 to 635 s each on 16 vCPUs (AMD EPYC, Intel Xeon).", "r²SCAN+rVV10 single point of a slab in our DFT code, 3 runs (184 atoms): 254 to 679 s each on 60 vCPUs (AMD EPYC).", "r²SCAN+rVV10 single point of a slab in our DFT code, 4 runs (84 to 100 atoms): 121 to 408 s each on 16 vCPUs (AMD EPYC, Intel Xeon)."]}